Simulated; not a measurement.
{"material": "I-42d CuGaSe₂(103) on P-3m1 BaMg₂P₂(10-11)", "family": "junctions of semiconductors and insulators", "design": {"substrate": "BaMg2P2", "film": "CuGaSe2", "fit": 1}, "method": "One abrupt interface between two stoichiometric slabs in vacuum, at 0 K, with the film strained to the substrate. Indices are on the axes of each space group's standard setting. Each crystal was relaxed beforehand in r²SCAN+rVV10 in VASP. The learned potential PET-MAD ranked its faces and endings, and with D3 chose the arrangement, and but for magnetic metals and some other magnets set the film's thinning and inner displacements and each slab's far face, which DFT holds as they are. r²SCAN+rVV10 in our DFT code (PAW, 480 eV, dipole correction) relaxed up to 6 Å on each side of the interface, and the same atoms of each slab alone, for up to three pairs of endings. The values are those of the pair with the highest work of separation less the cost of its two cuts, which is the potential's less what the bare slabs gain in DFT. Band edges are those of the unstrained bulk crystals in HSE06, plus any spin–orbit shift from r²SCAN in VASP, lined up by the atoms' potentials in each slab's middle, and followed to the interface along any field there.", "check_against_measurements": {"summary": "The valence offsets were compared with published measurements on 103 pairs, whatever face was measured, and the conduction offsets on 40, many of them derived from measured gaps. They were 0.91 and 0.93 eV off (root mean square). Half of the valence offsets were within 0.38 eV, but 19 missed by over 1 eV, and the worst by 3.9 eV. Sorted afterwards, those with a face that is said to be made neutral by a partly filled plane, or with a warning of a field, did no better than predicting no change, and those with a gap of over 6 eV were about 1.2 eV off. The work and the dipole are unchecked. About a fifth of the library was added after this comparison: most of its magnets, ordered alloys and semimetals, every crystal of over 24 atoms, and those with Pr, Nd or a noble gas.", "properties": {"valence offset": {"bar": "missed, with a mean error in a change of 0.92 eV, against a bar of 0.35 and 1.76 for predicting no change", "least_change_taken_as_resolved": "0.95 eV"}, "conduction offset": {"bar": "missed, with a mean error in a change of 0.70 eV, against a bar of 0.35 and 1.42 for predicting no change", "least_change_taken_as_resolved": "0.95 eV"}}}, "known_limit": "Our DFT code often warns that a k-mesh, which is shifted off Γ, lacks the crystal's symmetry. For 107 bulk crystals with that warning, the HSE06 gaps were within 0.1 eV of VASP's. Its effect on the slabs is untested.", "warnings": ["Nothing tests how far the two crystals would react in time, or whether this interface could be grown. Other faces, endings or oxygen contents can give very different values."], "caution": "Some of these results are doubtful; see the notes after them.", "substrate": {"formula": "BaMg2P2", "space_group": "P-3m1", "lattice_lengths_A": [4.35, 4.35, 7.578], "face": "(10-11)", "cells_in_the_ending": 1, "outer_planes_before_relaxing": "Mg, BaP at 0.9 Å, P at 1.2 Å, Mg at 2.0 Å", "on_the_relaxed_bare_face": "each element's outermost atom lies at a depth of 0.0 Å for Mg, 0.4 Å for P and 0.5 Å for Ba", "hse06_gap_eV": 1.76, "r2scan_rvv10_gap_without_spin_orbit_coupling_eV": 1.44, "spin_orbit_coupling_included": true, "bare_ionisation_energy_eV": 4.0, "bare_electron_affinity_eV": 2.25}, "film": {"formula": "CuGaSe2", "space_group": "I-42d", "lattice_lengths_A": [5.594, 5.594, 11.04], "face": "(103)", "cells_in_the_ending": 1, "outer_planes_before_relaxing": "Cu, Se at 0.4 Å, Cu at 0.8 Å, Se at 1.2 Å", "on_the_relaxed_bare_face": "each element's outermost atom lies at a depth of 0.0 Å for Se, 0.6 Å for Cu and 1.8 Å for Ga", "note": "The lattice lengths are the unstrained crystal's, and the bare levels the strained film's.", "hse06_gap_eV": 1.36, "r2scan_rvv10_gap_without_spin_orbit_coupling_eV": 0.59, "spin_orbit_coupling_included": true, "bare_ionisation_energy_eV": 5.68, "bare_electron_affinity_eV": 4.32}, "fit": "2 cells of CuGaSe₂(103) on 3 of BaMg₂P₂(10-11), with [3-1-1] along [1-10-1], in 110.4 Å² and 233 atoms; the film is strained by +2.9% and −4.5% in the plane and +1.5% along its normal", "values": {"valence_offset_eV": -0.87, "conduction_offset_eV": -1.26, "work_of_separation_J_per_m2": 0.7, "shortest_distance_across_A": 2.23, "interface_dipole_eV": 0.81, "alignment": "staggered (type II), with the lower conduction edge in CuGaSe₂ and the higher valence edge in BaMg₂P₂"}, "standard_errors": {"valence_offset_eV": 0.2, "conduction_offset_eV": 0.2, "interface_dipole_eV": 0.2}, "definitions": {"valence_offset_eV": "The film's valence edge less the substrate's.", "conduction_offset_eV": "The film's conduction edge less the substrate's.", "work_of_separation_J_per_m2": "The energy to part the interface into two relaxed slabs, with the film still strained.", "shortest_distance_across_A": "The shortest distance between an atom of the substrate and one of the film.", "interface_dipole_eV": "How far joining raises the film's levels against the substrate's, from where a common vacuum level puts them.", "standard_errors": "Rough allowances for tied endings, a field in a slab, charge in r²SCAN's bands or a semimetal's gap on the k-mesh. They aren't statistical, and leave out the method's own error."}, "search": ["the learned potential PET-MAD, with D3's dispersion, relaxed 32 placings of 2 pairs of endings, and has a work of separation of 0.76 J/m² for this one", "BaMg₂P₂ ends, before relaxing and in one cell of its face, in Mg, BaP at 0.9 Å, P at 1.2 Å, Mg at 2.0 Å", "CuGaSe₂ ends, before relaxing and in one cell of its face, in Cu, Se at 0.4 Å, Cu at 0.8 Å, Se at 1.2 Å"], "other_endings": ["in the same DFT with CuGaSe₂ ending in Se, Ga at 0.4 Å, Se at 0.8 Å, Ga at 1.1 Å, which ranks 0.11 J/m² behind: valence offset −0.36 eV, conduction offset −0.75 eV, dipole +1.67 eV and work of separation 0.59 J/m², with a bare ionisation energy of 6.03 eV for CuGaSe₂ and Ga–P nearest across (its joined cell's furthest atom, of Ga, moved 0.92 Å)"], "bonding": "shortest distance across 2.23 Å (Cu–P, the film's atom first); contacts within 1.17 times their covalent radii and 0.7 Å of both atoms' shortest: Cu–P 1.8 per nm² at 2.23–2.24 Å, Se–Mg 1.8 per nm² at 2.63–2.99 Å, Cu–Mg 0.9 per nm² at 2.75 Å, Se–Ba 1.8 per nm² at 3.27–3.46 Å, Cu–Ba 0.9 per nm² at 3.72 Å", "structure": {"cell_A": [[-6.525, -8.463, 0.0], [6.525, -8.463, 0.0], [0.0, 0.0, 61.44]], "symbols": "Mg P Ba P Mg Mg P Ba P Mg Mg P Ba P Mg Mg P Ba P Mg Mg P Ba P Mg Mg P Ba P Mg Mg P Ba P Mg Mg P Ba P Mg Mg P Ba P Mg Mg P Ba P Mg Mg P Ba P Mg Mg P Ba P Mg Mg P Ba P Mg Mg P Ba P Mg Mg P Ba P Mg Mg P Ba P Mg Mg P Ba P Mg Mg P Ba P Mg Mg P Ba P Mg Mg P Ba P Mg Mg P Ba P Mg Se Ga Se Ga Se Cu Se Cu Se Ga Se Ga Se Cu Se Cu Se Ga Se Ga Se Cu Se Cu Se Ga Se Ga Se Cu Se Cu Se Ga Se Ga Se Cu Se Cu Se Ga Se Ga Se Cu Se Cu Se Ga Se Ga Se Cu Se Cu Se Ga Se Ga Se Cu Se Cu Se Ga Se Ga Se Cu Se Cu Se Ga Se Ga Se Cu Se Cu Se Ga Se Ga Se Cu Se Cu Se Ga Se Ga Se Cu Se Cu Se Ga Se Ga Se Cu Se Cu Se Ga Se Ga Se Cu Se Cu Se Ga Se Ga Se Cu Se Cu Se Ga Se Ga Se Cu Se Cu", "substrate_atoms": 105, "positions_from_the_learned_potential_A": [[-2.17, -5.28, 6.67], [0.0, -4.05, 7.07], [4.35, -10.03, 7.17], [-2.17, -7.64, 7.52], [0.0, -6.47, 8.34], [0.0, -3.61, 9.65], [4.35, -10.83, 10.41], [-2.18, -8.39, 10.66], [-0.0, -5.94, 10.87], [-2.17, -4.71, 11.62], [4.35, -10.39, 13.04], [0.0, -0.69, 13.83], [-0.0, -6.71, 14.01], [-2.17, -4.27, 14.2], [0.0, -3.03, 14.99], [-0.0, -0.25, 16.41], [0.0, -7.47, 17.2], [-2.17, -5.03, 17.39], [-0.0, -2.59, 17.58], [4.35, -9.81, 18.36], [-0.0, -7.03, 19.79], [-2.17, -5.79, 20.57], [-0.0, -3.35, 20.76], [4.35, -9.38, 20.95], [-2.17, -8.14, 21.74], [-2.17, -5.36, 23.16], [0.01, -4.11, 23.89], [4.33, -10.12, 24.12], [-2.17, -7.71, 24.33], [-0.01, -6.47, 25.12], [-0.09, -3.65, 26.45], [4.3, -10.88, 27.18], [-2.15, -8.43, 27.71], [-0.08, -5.98, 27.63], [-2.24, -4.72, 28.31], [2.18, -5.28, 6.67], [-2.17, -12.52, 7.07], [-4.35, -10.03, 7.17], [2.18, -7.64, 7.52], [4.35, -6.47, 8.34], [-2.17, -12.08, 9.65], [-4.35, -10.83, 10.41], [2.17, -8.39, 10.66], [4.35, -5.94, 10.87], [2.17, -4.71, 11.62], [-4.35, -10.39, 13.04], [-2.17, -9.15, 13.83], [4.35, -6.71, 14.01], [2.17, -4.27, 14.2], [-2.17, -11.49, 14.99], [-2.17, -8.71, 16.41], [4.35, -7.47, 17.2], [2.17, -5.03, 17.39], [-2.17, -11.05, 17.58], [-4.35, -9.81, 18.36], [4.35, -7.03, 19.79], [2.17, -5.79, 20.57], [-2.17, -11.82, 20.76], [-4.35, -9.38, 20.95], [2.17, -8.14, 21.74], [2.17, -5.36, 23.16], [-2.18, -12.58, 23.94], [-4.35, -10.13, 24.15], [2.17, -7.69, 24.37], [4.36, -6.5, 25.06], [-2.13, -12.06, 26.5], [-4.36, -10.91, 27.35], [2.13, -8.6, 27.98], [4.41, -5.98, 27.59], [2.09, -4.87, 28.22], [0.0, -13.74, 6.67], [2.18, -12.52, 7.07], [0.0, -10.03, 7.17], [0.0, -16.11, 7.52], [-4.35, -6.47, 8.34], [2.17, -12.08, 9.65], [-0.0, -10.83, 10.41], [-0.0, -16.85, 10.66], [-4.35, -5.94, 10.87], [0.0, -13.17, 11.62], [-0.0, -10.39, 13.04], [2.17, -9.15, 13.83], [-4.35, -6.71, 14.01], [-0.0, -12.73, 14.2], [2.17, -11.49, 14.99], [2.17, -8.71, 16.41], [-4.35, -7.47, 17.2], [-0.0, -13.49, 17.39], [2.17, -11.05, 17.58], [0.0, -9.81, 18.36], [-4.35, -7.03, 19.79], [0.0, -14.26, 20.57], [2.17, -11.82, 20.76], [-0.0, -9.38, 20.95], [0.0, -16.6, 21.74], [-0.0, -13.82, 23.16], [2.17, -12.6, 23.86], [0.02, -10.11, 24.15], [0.0, -16.17, 24.31], [-4.34, -6.48, 25.07], [2.2, -12.09, 26.38], [0.02, -10.9, 27.26], [-0.01, -16.89, 27.57], [-4.32, -6.03, 27.6], [0.13, -13.23, 28.17], [0.43, -0.71, 54.77], [-0.91, -13.24, 53.64], [0.31, -11.16, 53.91], [2.34, -10.86, 52.75], [3.41, -8.77, 52.98], [5.92, -8.76, 52.69], [-3.22, -10.61, 52.12], [-0.8, -10.5, 51.86], [-0.06, -8.25, 51.27], [2.37, -7.94, 50.98], [-0.25, -1.41, 50.58], [-1.11, -14.03, 50.17], [-0.38, -11.74, 49.82], [1.98, -11.55, 49.41], [2.79, -9.33, 49.01], [5.15, -9.13, 48.61], [-0.64, -15.34, 48.22], [-1.51, -10.93, 47.83], [-0.8, -8.64, 47.45], [1.6, -8.5, 47.07], [-0.9, -2.0, 46.68], [-1.79, -14.52, 46.29], [-1.01, -12.28, 45.89], [1.35, -12.08, 45.49], [2.09, -9.83, 45.1], [4.48, -9.65, 44.71], [5.2, -7.36, 44.33], [-2.19, -11.46, 43.95], [-1.43, -9.18, 43.56], [0.93, -9.01, 43.17], [-1.54, -2.54, 42.77], [4.08, -6.57, 42.37], [-1.7, -12.78, 41.98], [0.68, -12.61, 41.59], [1.4, -10.31, 41.21], [3.8, -10.18, 40.83], [4.56, -7.9, 40.44], [-2.86, -11.96, 40.05], [-2.07, -9.73, 39.65], [0.29, -9.53, 39.25], [-2.24, -3.04, 38.86], [3.41, -7.1, 38.47], [-5.66, -9.03, 38.09], [0.0, -13.13, 37.71], [0.77, -10.86, 37.32], [3.13, -10.69, 36.93], [3.92, -8.45, 36.53], [6.28, -8.25, 36.13], [-2.77, -10.23, 35.74], [-0.37, -10.05, 35.39], [3.55, -12.0, 34.97], [2.72, -7.65, 34.6], [0.25, -1.12, 34.23], [-0.64, -13.66, 33.75], [0.15, -11.41, 33.41], [2.63, -11.4, 32.85], [3.22, -9.03, 32.68], [5.66, -8.84, 32.22], [-3.61, -10.74, 31.69], [-1.3, -10.25, 31.93], [-0.57, -8.38, 30.75], [1.57, -7.88, 31.46], [-0.52, -1.65, 30.28], [-1.7, -14.58, 29.78], [3.69, -4.94, 54.77], [-4.17, -9.01, 53.64], [-2.95, -6.93, 53.91], [-0.93, -6.63, 52.75], [0.14, -4.54, 52.98], [2.66, -4.53, 52.69], [0.04, -14.85, 52.12], [-4.06, -6.27, 51.86], [3.2, -12.48, 51.27], [-0.89, -3.7, 50.98], [3.01, -5.64, 50.58], [-4.37, -9.8, 50.17], [-3.64, -7.5, 49.82], [-1.28, -7.32, 49.41], [-0.47, -5.1, 49.01], [1.88, -4.9, 48.61], [-3.9, -11.11, 48.22], [-4.78, -6.7, 47.83], [2.47, -12.87, 47.45], [-1.66, -4.27, 47.07], [2.37, -6.23, 46.68], [-5.06, -10.29, 46.29], [-4.27, -8.05, 45.89], [-1.91, -7.85, 45.49], [-1.17, -5.6, 45.1], [1.22, -5.42, 44.71], [1.93, -3.13, 44.33], [-5.46, -7.22, 43.95], [1.83, -13.41, 43.56], [-2.33, -4.78, 43.17], [1.72, -6.78, 42.77], [0.82, -2.34, 42.37], [-4.97, -8.55, 41.98], [-2.58, -8.37, 41.59], [-1.86, -6.08, 41.21], [0.54, -5.95, 40.83], [1.3, -3.67, 40.44], [0.4, -16.2, 40.05], [1.19, -13.96, 39.65], [-2.98, -5.29, 39.25], [1.03, -7.27, 38.86], [0.15, -2.86, 38.47], [-2.39, -13.27, 38.09], [-3.26, -8.9, 37.71], [-2.49, -6.63, 37.32], [-0.13, -6.45, 36.93], [0.66, -4.22, 36.53], [3.02, -4.02, 36.13], [0.49, -14.46, 35.74], [-3.64, -5.83, 35.38], [0.31, -7.76, 34.94], [-0.57, -3.38, 34.64], [3.52, -5.36, 34.25], [-3.89, -9.44, 33.73], [-3.17, -7.16, 33.37], [-0.73, -7.16, 32.85], [-0.16, -4.76, 32.71], [2.24, -4.55, 32.4], [-0.3, -14.91, 31.68], [-4.5, -5.88, 31.86], [2.75, -12.46, 30.69], [-1.56, -3.53, 31.26], [2.57, -5.95, 30.55], [-4.78, -10.65, 29.51]], "relaxed_positions_A": [[-2.17, -5.28, 6.67], [0.0, -4.05, 7.07], [4.35, -10.03, 7.17], [-2.17, -7.64, 7.52], [0.0, -6.47, 8.34], [0.0, -3.61, 9.65], [4.35, -10.83, 10.41], [-2.18, -8.39, 10.66], [-0.0, -5.94, 10.87], [-2.17, -4.71, 11.62], [4.35, -10.39, 13.04], [0.0, -0.69, 13.83], [0.0, -6.71, 14.01], [-2.17, -4.27, 14.2], [0.0, -3.03, 14.99], [0.0, -0.25, 16.41], [0.0, -7.47, 17.2], [-2.17, -5.03, 17.39], [0.0, -2.59, 17.58], [4.35, -9.81, 18.36], [0.0, -7.03, 19.79], [-2.17, -5.79, 20.57], [0.0, -3.35, 20.76], [4.35, -9.38, 20.95], [-2.17, -8.14, 21.74], [-2.17, -5.36, 23.16], [0.01, -4.11, 23.91], [4.33, -10.12, 24.12], [-2.17, -7.72, 24.35], [-0.01, -6.46, 25.13], [-0.08, -3.64, 26.46], [4.3, -10.87, 27.2], [-2.15, -8.42, 27.69], [-0.08, -5.97, 27.66], [-2.23, -4.71, 28.29], [2.18, -5.28, 6.67], [-2.17, -12.52, 7.07], [-4.35, -10.03, 7.17], [2.18, -7.64, 7.52], [4.35, -6.47, 8.34], [-2.17, -12.08, 9.65], [-4.35, -10.83, 10.41], [2.17, -8.39, 10.66], [4.35, -5.94, 10.87], [2.17, -4.71, 11.62], [-4.35, -10.39, 13.04], [-2.17, -9.15, 13.83], [4.35, -6.71, 14.01], [2.17, -4.27, 14.2], [-2.17, -11.49, 14.99], [-2.17, -8.71, 16.41], [4.35, -7.47, 17.2], [2.17, -5.03, 17.39], [-2.17, -11.05, 17.58], [-4.35, -9.81, 18.36], [4.35, -7.03, 19.79], [2.17, -5.79, 20.57], [-2.17, -11.82, 20.76], [-4.35, -9.38, 20.95], [2.17, -8.14, 21.74], [2.17, -5.36, 23.16], [-2.19, -12.58, 23.95], [-4.35, -10.13, 24.14], [2.17, -7.7, 24.39], [4.36, -6.49, 25.05], [-2.13, -12.05, 26.5], [-4.36, -10.9, 27.37], [2.14, -8.55, 27.88], [4.4, -5.98, 27.61], [2.1, -4.86, 28.24], [0.0, -13.74, 6.67], [2.18, -12.52, 7.07], [0.0, -10.03, 7.17], [0.0, -16.11, 7.52], [-4.35, -6.47, 8.34], [2.17, -12.08, 9.65], [-0.0, -10.83, 10.41], [-0.0, -16.85, 10.66], [-4.35, -5.94, 10.87], [0.0, -13.17, 11.62], [0.0, -10.39, 13.04], [2.17, -9.15, 13.83], [-4.35, -6.71, 14.01], [0.0, -12.73, 14.2], [2.17, -11.49, 14.99], [2.17, -8.71, 16.41], [-4.35, -7.47, 17.2], [0.0, -13.49, 17.39], [2.17, -11.05, 17.58], [0.0, -9.81, 18.36], [-4.35, -7.03, 19.79], [0.0, -14.26, 20.57], [2.17, -11.82, 20.76], [0.0, -9.38, 20.95], [0.0, -16.6, 21.74], [0.0, -13.82, 23.16], [2.17, -12.6, 23.88], [0.01, -10.11, 24.15], [0.01, -16.18, 24.33], [-4.34, -6.47, 25.09], [2.19, -12.08, 26.41], [0.01, -10.88, 27.29], [-0.02, -16.88, 27.54], [-4.33, -6.04, 27.66], [0.11, -13.21, 28.18], [0.41, -0.69, 54.79], [-0.92, -13.22, 53.66], [0.3, -11.14, 53.93], [2.33, -10.84, 52.77], [3.4, -8.75, 53.0], [5.91, -8.74, 52.71], [-3.23, -10.59, 52.14], [-0.81, -10.48, 51.89], [-0.07, -8.23, 51.29], [2.36, -7.92, 51.0], [-0.26, -1.39, 50.6], [-1.12, -14.01, 50.19], [-0.39, -11.72, 49.84], [1.97, -11.53, 49.43], [2.78, -9.31, 49.03], [5.14, -9.11, 48.63], [-0.65, -15.32, 48.24], [-1.52, -10.91, 47.85], [-0.81, -8.62, 47.47], [1.59, -8.48, 47.09], [-0.91, -1.98, 46.7], [-1.81, -14.5, 46.31], [-1.02, -12.27, 45.91], [1.34, -12.06, 45.51], [2.08, -9.81, 45.12], [4.47, -9.63, 44.73], [5.19, -7.34, 44.35], [-2.21, -11.44, 43.97], [-1.44, -9.16, 43.58], [0.92, -8.99, 43.19], [-1.55, -2.52, 42.79], [4.07, -6.55, 42.39], [-1.72, -12.76, 42.0], [0.67, -12.59, 41.61], [1.39, -10.29, 41.23], [3.79, -10.16, 40.85], [4.55, -7.88, 40.46], [-2.87, -11.94, 40.07], [-2.08, -9.71, 39.67], [0.27, -9.51, 39.27], [-2.25, -3.02, 38.88], [3.4, -7.08, 38.49], [-5.67, -9.01, 38.11], [-0.01, -13.11, 37.73], [0.76, -10.84, 37.34], [3.12, -10.67, 36.95], [3.91, -8.43, 36.55], [6.27, -8.23, 36.15], [-2.78, -10.21, 35.76], [-0.38, -10.04, 35.39], [3.54, -11.98, 35.0], [2.72, -7.63, 34.61], [0.25, -1.1, 34.26], [-0.66, -13.66, 33.77], [0.15, -11.4, 33.43], [2.62, -11.35, 32.86], [3.24, -9.01, 32.7], [5.68, -8.82, 32.22], [-3.6, -10.72, 31.7], [-1.27, -10.23, 31.9], [-0.59, -8.31, 30.77], [1.56, -7.86, 31.49], [-0.54, -1.64, 30.29], [-1.65, -14.58, 29.79], [3.68, -4.92, 54.79], [-4.18, -8.99, 53.66], [-2.96, -6.91, 53.93], [-0.94, -6.61, 52.77], [0.13, -4.52, 53.0], [2.65, -4.51, 52.71], [0.03, -14.83, 52.14], [-4.07, -6.25, 51.89], [3.19, -12.46, 51.29], [-0.9, -3.68, 51.0], [3.0, -5.62, 50.6], [-4.38, -9.78, 50.19], [-3.65, -7.48, 49.84], [-1.3, -7.3, 49.43], [-0.49, -5.08, 49.03], [1.87, -4.88, 48.63], [-3.91, -11.09, 48.24], [-4.79, -6.68, 47.85], [2.46, -12.85, 47.47], [-1.67, -4.25, 47.09], [2.36, -6.21, 46.7], [-5.07, -10.27, 46.31], [-4.28, -8.03, 45.91], [-1.92, -7.83, 45.51], [-1.18, -5.58, 45.12], [1.21, -5.4, 44.73], [1.92, -3.11, 44.35], [-5.47, -7.21, 43.97], [1.82, -13.39, 43.58], [-2.34, -4.76, 43.19], [1.71, -6.76, 42.79], [0.81, -2.32, 42.39], [-4.98, -8.53, 42.0], [-2.59, -8.35, 41.61], [-1.87, -6.06, 41.23], [0.52, -5.93, 40.85], [1.29, -3.65, 40.46], [0.39, -16.18, 40.07], [1.18, -13.94, 39.67], [-2.99, -5.27, 39.27], [1.01, -7.25, 38.88], [0.14, -2.84, 38.49], [-2.4, -13.25, 38.11], [-3.27, -8.88, 37.73], [-2.5, -6.61, 37.34], [-0.14, -6.43, 36.95], [0.65, -4.2, 36.55], [3.0, -4.0, 36.15], [0.48, -14.44, 35.76], [-3.65, -5.82, 35.38], [0.3, -7.74, 34.97], [-0.58, -3.37, 34.64], [3.51, -5.34, 34.28], [-3.91, -9.45, 33.74], [-3.16, -7.15, 33.39], [-0.72, -7.11, 32.87], [-0.14, -4.74, 32.72], [2.27, -4.53, 32.38], [-0.29, -14.9, 31.72], [-4.46, -5.91, 31.79], [2.75, -12.42, 30.73], [-1.57, -3.51, 31.29], [2.62, -5.96, 30.57], [-4.83, -10.63, 29.53]], "largest_force_eV_per_A": 0.027}, "notes_on_the_results": {"warnings": ["In r²SCAN's narrower gaps the two crystals' bands overlap, so charge that passes between them may make the offsets too small."]}, "run_times": ["structure search with the learned potential PET-MAD and D3 (233 atoms): 543 s on 16 vCPUs (AMD EPYC).", "r²SCAN+rVV10 potentials and edges of a bulk crystal in our DFT code, 2 runs (5 to 8 atoms): 4 to 7 s each on 16 vCPUs (AMD EPYC).", "HSE06 band edges of a bulk crystal in our DFT code, 2 runs (5 to 8 atoms): 8 to 14 s each on 16 vCPUs (AMD EPYC).", "r²SCAN+rVV10 relaxation of a slab in our DFT code, 5 runs (105 to 233 atoms): 98 to 3,680 s each on 16 vCPUs (AMD EPYC, Intel Xeon).", "r²SCAN+rVV10 single point of a slab in our DFT code, 5 runs (105 to 233 atoms): 34 to 614 s each on 16 vCPUs (AMD EPYC, Intel Xeon)."]}